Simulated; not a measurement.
{"title": "Diffusion of Ar through Ni₃Si, as an interstitial", "series": ["Ar in silicides, between the sites", "Light impurities in Ni₃Si, between the sites"], "method": "Plane-wave PAW DFT in VASP 6.6.1, in a neutral periodic cell of the ideal crystal, of fixed size, with no spin–orbit coupling. The supercells have no spin, though PBEsol tested the guest's main structures for a moment. The learned potentials PET-MAD-S 1.6 and PET-OMat-S 1.0 proposed structures and shaped the optimiser's steps, and give none of the values. r²SCAN relaxed them with quicker settings: a coarse 2×2×2 k-mesh, a smearing of 0.2 eV, a cutoff of 400 eV, and softer PAW datasets, some with fewer semicore shells. Those also gave the guest's force constants, by central differences with the host held still. Its final energies are single points at 500 eV, with the recommended or harder datasets, on a 6×6×6 mesh in the coarse mesh's density (Harris's energy), extrapolated from a smearing of 0.1 eV to none. For those each structure was given any symmetry that it had within 0.1 Å, and stretched to those datasets' lattice, which was relaxed at 800 eV. r²SCAN+rVV10, PBEsol and RPBE gave single points at those structures on the coarse mesh, stretched to each one's own lattice (for r²SCAN+rVV10 only to first order, by the pressure), and take r²SCAN's correction for the mesh and its force constants. Each relaxed its own gases and elements.", "search": "Between them the potentials found 31 forms and tried 194 paths. r²SCAN's runs on those that could matter numbered 84 for single points, 6 for relaxations and 10 for searches for saddles. Each new saddle that converged was followed down to its ends. Twenty random cases were searched again, harder and from another seed but with the same potentials. They gave no path that was over 0.02 eV (1%) lower. The guest may push out a host atom that stays near, but the crystal has no other defect. In a real film, grain boundaries are often much faster than the lattice.", "definitions": "A migration barrier is the highest saddle of the lowest path found on which the guest can travel without end in those directions, over its lowest form. Directions are on the conventional cell's three axes. The diffusivity is a lone interstitial's, from harmonic transition-state theory for each hop found, summed over the crystal's network of them. It counts only the guest's own vibrations, and leaves out the host's, tunnelling, recrossing, expansion, melting and changes of phase. The theory fails where a barrier is under a few kT, and an error of 0.1 eV is 0.75 decades at 400 °C. The activation energy and D₀ are those of the tangent to ln D against 1/kT. The permeability is the interstitials' steady flux times a film's thickness, with 1 bar of each named gas on one side and no guest on the other. It assumes a dilute solution, surfaces in equilibrium with the gases, and that no compound of the guest forms, so under a reactive gas it's only a coefficient, to be scaled down to the guest's real activity. A relaxation volume is the defect's swelling of the crystal at a fixed shape: the rise in the cell's pressure times its volume, over the bulk modulus for an even scaling of the perfect crystal. A free crystal's can differ much where the crystal is anisotropic or its atoms shift under pressure, and a small one even in sign. The strain energy is roughly what the even swelling would release, and hasn't been taken off.", "known_errors": "We found no sound measurement for this sort of guest and host, so these values are unchecked. In tests, a still finer mesh moved barriers by up to 0.04 eV (3%) in eight cases, harder datasets at 600 eV by up to 0.01 eV (1%) in six, and a self-consistent density by as much in five. The fine mesh's own correction can be 0.2 eV (about 10%), so the path that the coarse one chose may not be quite the lowest. The cell's size wasn't tested. Relaxation volumes come from the coarse mesh, and were up to 12% off for five interstitials, and probably about 20% for copper's vacancy, though one doubtful test gave 50%. A hop that seemed to lie well under the highest had only one single point, which can miss its top.", "doubts": ["Some of these results are doubtful; see the notes after them."], "host": {"name": "Ni₃Si", "structure": "Cu₃Au type", "space_group": "Pm-3m (221)", "r²SCAN lattice constants, Å": [3.466, 3.466, 3.466], "r²SCAN bulk modulus, under a uniform stretch with no relaxation, GPa": 239, "supercell": "108 sites, about 10 Å or more from their images", "formation energy, eV per atom": {"r²SCAN": -0.44, "r²SCAN+rVV10": -0.46, "PBEsol": -0.53, "RPBE": -0.43}, "r²SCAN mean Bader charges, e": {"Ni": -0.16, "Si": 0.47}}, "traps": "In r²SCAN, the Ni vacancy binds this guest by 4.67 eV. That vacancy isn't a plain one: with the guest a host atom takes another element's site. In r²SCAN, the Si vacancy binds this guest by 6.57 eV. With vacancies in equilibrium, r²SCAN has at most about 10^-22 of the guests as interstitials at 400 °C. So a measured diffusivity would be that much lower, unless the guest moves faster with vacancies, which wasn't calculated. Such traps lower the effective diffusivity, but not the steady permeation by interstitials.", "values": {"migration barrier in all three dimensions, eV": {"static": {"r²SCAN": 0.72, "r²SCAN+rVV10": 0.72, "PBEsol": 0.42, "RPBE": 0.69}, "with zero-point energies": {"r²SCAN": 0.71, "r²SCAN+rVV10": 0.71, "PBEsol": 0.41, "RPBE": 0.69}}, "agreement": "r²SCAN, r²SCAN+rVV10, PBEsol and RPBE put the lowest static barrier from 0.42 to 0.72 eV, a spread of 42% of r²SCAN's value. Only r²SCAN is at its own minimum and saddle, which may explain part of that.", "diffusivity": {"log₁₀ D, with D in m²/s": {"100 °C": {"r²SCAN": -17.8, "r²SCAN+rVV10": -17.5, "PBEsol": -13.8, "RPBE": -17.5}, "400 °C": {"r²SCAN": -13.6, "r²SCAN+rVV10": -13.4, "PBEsol": -11.3, "RPBE": -13.4}, "800 °C": {"r²SCAN": -11.6, "r²SCAN+rVV10": -11.4, "PBEsol": -10.2, "RPBE": -11.5}}, "activation energy at 400 °C, eV": {"r²SCAN": 0.71, "r²SCAN+rVV10": 0.69, "PBEsol": 0.42, "RPBE": 0.68}, "log₁₀ D₀ at 400 °C, with D₀ in m²/s": {"r²SCAN": -8.3, "r²SCAN+rVV10": -8.2, "PBEsol": -8.2, "RPBE": -8.4}}, "log₁₀ of the permeability, in atoms m⁻¹ s⁻¹": {"under Ar": {"100 °C": {"r²SCAN": -154.5, "r²SCAN+rVV10": -154.6, "PBEsol": -147.2, "RPBE": -144.8}, "400 °C": {"r²SCAN": -78.8, "r²SCAN+rVV10": -78.9, "PBEsol": -74.7, "RPBE": -73.4}, "800 °C": {"r²SCAN": -43.7, "r²SCAN+rVV10": -43.7, "PBEsol": -41.1, "RPBE": -40.3}}}}, "the lowest form, in r²SCAN": {"form": "The guest is on a site of Si, 0.35 Å from its centre. Site with no atom of its own within 0.7 Å: Ni (2.7 Å from the guest). An atom of Si (2.9 Å from the guest) stands on a site of Ni. An atom of Ni (2.3 Å from the guest) lies off the sites, or shares one. An atom of Ni (3.2 Å from the guest) lies off the sites, or shares one.", "guest's nearest atoms' distances, Å": {"Ni": [2.28, 2.35, 2.43, 2.46, 2.52, 2.55, 2.59, 2.66, 2.72, 2.83, 2.91], "Si": [2.92]}, "guest's Bader charge, e": -0.19, "guest's Bader volume, Å³": 12.9, "quanta of the guest's vibrations, meV": [22, 25, 33], "relaxation volume, Å³": 30.9, "strain energy of the fixed cell, eV": 0.64, "atoms around the guest (x y z from it, Å)": "Ni 0.45 0.06 2.23; Ni -0.04 -1.74 -1.58; Ni 1.82 0.15 -1.59; Ni -1.92 0.15 -1.52; Ni -0.04 1.99 -1.55; Ni 1.85 -1.71 0.36; Ni -1.92 -1.71 0.32; Ni 1.74 1.97 0.35; Ni -1.81 2.01 0.32; Ni -1.89 0.14 2.11; Ni -0.12 -2.06 2.04; Si -0.20 2.07 2.06; Si -0.07 0.14 -3.14; Ni 2.54 0.17 1.99; Si -0.03 -3.34 0.21"}, "the highest saddle for travel in all three dimensions, in r²SCAN": {"on a hop in which": "an atom of Ni moves 1.19 Å", "form": "The guest is on a site of Ni, 0.08 Å from its centre. Site with no atom of its own within 0.7 Å: Ni (3.5 Å from the guest). An atom of Ni (2.3 Å from the guest) lies off the sites, or shares one. An atom of Ni (4.4 Å from the guest) lies off the sites, or shares one.", "guest's nearest atoms' distances, Å": {"Ni": [2.31, 2.42, 2.42, 2.57, 2.57, 2.57, 2.57, 2.81, 2.81], "Si": [2.69, 2.69, 2.85, 2.85]}, "guest's Bader charge, e": -0.2, "guest's Bader volume, Å³": 12.8, "quanta of the guest's vibrations across the path, meV": [27, 30], "relaxation volume, Å³": 32.1, "strain energy of the fixed cell, eV": 0.69, "atoms around the guest (x y z from it, Å)": "Ni 0.00 -2.31 0.00; Ni -1.70 1.71 0.00; Ni 1.70 1.71 0.00; Ni -1.84 -0.09 -1.79; Ni 1.84 -0.09 -1.79; Ni -1.84 -0.09 1.79; Ni 1.84 -0.09 1.79; Si 0.00 1.89 -1.92; Si 0.00 1.89 1.92; Ni -2.16 -1.80 0.00; Ni 2.16 -1.80 0.00; Si 0.00 -1.88 -2.15; Si 0.00 -1.88 2.15; Ni 0.00 -0.01 3.42; Ni 0.00 -0.01 -3.42; Ni 0.00 3.47 0.00"}, "path": {"about": "These hops can be repeated without end, with any steps between forms that differ by under 0.35 Å, which are taken to have no barrier and aren't listed. Energies here are r²SCAN's with the quicker settings, which can be 0.1 eV or more off, over form A, which is the lowest. A form with no energy wasn't fully relaxed in DFT, and its shape may be a learned potential's. A is in none of these hops, so the barrier includes their forms' height over it, and reaching them from A may cost more.", "forms": {"A": {"energy, eV": 0.0, "form": "The guest is on a site of Si, 0.35 Å from its centre. Site with no atom of its own within 0.7 Å: Ni (2.7 Å from the guest). An atom of Si (2.9 Å from the guest) stands on a site of Ni. An atom of Ni (2.3 Å from the guest) lies off the sites, or shares one. An atom of Ni (3.2 Å from the guest) lies off the sites, or shares one.", "guest's nearest atoms' distances, Å": {"Ni": [2.28, 2.35, 2.43, 2.46, 2.52, 2.55, 2.59, 2.66, 2.72, 2.83, 2.91], "Si": [2.92]}}, "B": {"energy, eV": null, "form": "The guest lies 0.98 Å from the nearest site, which is one of Ni. Site with no atom of its own within 0.7 Å: Ni (1.0 Å from the guest). An atom of Ni (2.0 Å from the guest) lies off the sites, or shares one.", "guest's nearest atoms' distances, Å": {"Ni": [2.04, 2.06, 2.27, 2.27], "Si": [2.57, 2.57]}}, "C": {"energy, eV": null, "form": "The guest is on a site of Ni, 0.57 Å from its centre. Site with no atom of its own within 0.7 Å: Ni (3.0 Å from the guest). An atom of Ni (2.1 Å from the guest) lies off the sites, or shares one. An atom of Ni (3.7 Å from the guest) lies off the sites, or shares one.", "guest's nearest atoms' distances, Å": {"Ni": [2.13, 2.18, 2.33, 2.34, 2.52, 2.67], "Si": [2.63, 2.63]}}, "D": {"energy, eV": null, "form": "The guest is on a site of Ni, 0.34 Å from its centre. Site with no atom of its own within 0.7 Å: Ni (2.6 Å from the guest). An atom of Ni (2.1 Å from the guest) lies off the sites, or shares one. An atom of Ni (3.3 Å from the guest) lies off the sites, or shares one.", "guest's nearest atoms' distances, Å": {"Ni": [2.12, 2.27, 2.44, 2.51, 2.52, 2.68, 2.69], "Si": [2.6, 2.6]}}, "E": {"energy, eV": null, "form": "The guest lies 1.22 Å from the nearest site, which is one of Ni. Sites with no atom of their own within 0.7 Å: Ni (1.2 Å from the guest), Ni (1.2 Å from the guest). An atom of Ni (2.0 Å from the guest) lies off the sites, or shares one. An atom of Ni (2.0 Å from the guest) lies off the sites, or shares one.", "guest's nearest atoms' distances, Å": {"Ni": [2.03, 2.04, 2.29, 2.32], "Si": [2.51, 2.55]}}, "F": {"energy, eV": null, "form": "The guest lies 1.41 Å from the nearest site, which is one of Ni. Site with no atom of its own within 0.7 Å: Ni (1.4 Å from the guest). An atom of Ni (2.0 Å from the guest) lies off the sites, or shares one.", "guest's nearest atoms' distances, Å": {"Ni": [2.02, 2.02, 2.02], "Si": [2.32]}}}, "hops": [{"from": "B", "to": "C", "in which": "an atom of Ni moves 0.52 Å and the guest moves 0.43 Å", "top, eV": 0.69}, {"from": "C", "to": "D", "in which": "the guest moves 0.64 Å", "top, eV": 0.67}, {"from": "D", "to": "D", "in which": "an atom of Ni moves 1.19 Å", "top, eV": 0.74}, {"from": "D", "to": "C", "in which": "the guest moves 0.64 Å", "top, eV": 0.67}, {"from": "C", "to": "B", "in which": "an atom of Ni moves 0.52 Å and the guest moves 0.43 Å", "top, eV": 0.69}, {"from": "E", "to": "F", "in which": "an atom of Ni moves 0.92 Å", "top, eV": 0.71}, {"from": "F", "to": "E", "in which": "an atom of Ni moves 0.92 Å", "top, eV": 0.71}]}, "notes_on_the_results": {"doubts": ["In the lowest interstitial at least one of the host's atoms has left its own site, which may take a high barrier. The values assume that such an atom stays near, though it may go off altogether and leave the guest with a vacancy. By the quicker settings, the guest in the undisturbed crystal lies about 0.8 eV higher, and would have a higher solution energy, a stronger binding to vacancies and perhaps a lower barrier, by up to that much.", "The fixed cell holds 0.64 eV of strain with the lowest interstitial, and in a larger one its energy would probably be lower by half of that or more.", "The fixed cell holds 0.69 eV of strain with the highest saddle, and in a larger one its energy would probably be lower by half of that or more."]}, "run_times": ["a perfect crystal, relaxed in r²SCAN in VASP, 4 runs (1 to 4 atoms): 64 to 166 s each on 32 vCPUs (AMD EPYC, Intel Xeon).", "a perfect crystal, relaxed in PBEsol in VASP, 3 runs (1 to 4 atoms): 35 to 103 s each on 32 vCPUs (AMD EPYC, Intel Xeon).", "a perfect crystal, relaxed in RPBE in VASP, 3 runs (1 to 4 atoms): 33 to 78 s each on 32 vCPUs (AMD EPYC, Intel Xeon).", "a perfect crystal, relaxed in r²SCAN+rVV10 in VASP, 3 runs (1 to 4 atoms): 77 to 178 s each on 32 vCPUs (AMD EPYC, Intel Xeon).", "a reference gas, relaxed in r²SCAN in VASP, with its vibrations (1 atoms): 55 s on 16 vCPUs (AMD EPYC).", "a reference gas, relaxed in PBEsol in VASP, with its vibrations (1 atoms): 25 s on 16 vCPUs (Intel Xeon).", "a reference gas, relaxed in RPBE in VASP, with its vibrations (1 atoms): 31 s on 16 vCPUs (AMD EPYC).", "a reference gas, relaxed in r²SCAN+rVV10 in VASP, with its vibrations (1 atoms): 80 s on 16 vCPUs (Intel Xeon).", "single points in r²SCAN and r²SCAN+rVV10 in VASP, with Bader charges by critic2, and r²SCAN's levels on the fine mesh, 9 runs (108 to 109 atoms): 1,891 to 9,722 s each on 32 vCPUs (AMD EPYC, Intel Xeon).", "a PBEsol single point in VASP, on the coarse mesh, 9 runs (108 to 109 atoms): 566 to 1,048 s each on 16 vCPUs (AMD EPYC, Intel Xeon).", "a RPBE single point in VASP, on the coarse mesh, 9 runs (108 to 109 atoms): 456 to 1,253 s each on 16 vCPUs (AMD EPYC, Intel Xeon).", "a search for forms and paths with the learned potential PET-MAD-S 1.6, which only proposes structures (109 atoms): 1,442 s on 8 vCPUs (Intel Xeon).", "a search for forms and paths with the learned potential PET-OMat-S 1.0, which only proposes structures (109 atoms): 647 s on 8 vCPUs (Intel Xeon).", "the choice of the next runs, with any further paths from the learned potential PET-MAD-S 1.6, 14 runs: 4 to 60 s each on 4 vCPUs (AMD EPYC, Intel Xeon).", "a r²SCAN single point in VASP, to screen a proposed structure, 84 runs (109 atoms): 558 to 2,012 s each on 16 vCPUs (AMD EPYC, Intel Xeon).", "a r²SCAN relaxation in VASP, with the guest's force constants, 6 runs (109 atoms): 1,485 to 2,936 s each on 32 vCPUs (AMD EPYC, Intel Xeon).", "a r²SCAN search for a saddle in VASP, with the guest's force constants and a descent to its ends, 8 runs (109 atoms): 2,225 to 8,078 s each on 32 vCPUs (AMD EPYC, Intel Xeon).", "a r²SCAN search for a saddle in VASP, from an elastic band, with the guest's force constants and a descent to its ends, 2 runs (109 atoms): 5,424 to 6,448 s each on 32 vCPUs (AMD EPYC, Intel Xeon).", "PBEsol single points in VASP, with and without spin, 2 runs (109 atoms): 1,871 to 2,233 s each on 16 vCPUs (AMD EPYC)."]}